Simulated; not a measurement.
{"property": "nucleation of a metal on a surface: a small cluster, flat against heaped", "metal": "Zn", "atoms": 2, "substrate": "bare GaAs(110)", "series": ["Zn clusters on bare GaAs(110), by the number of atoms", "Clusters of 2 atoms on bare GaAs(110), by the metal", "Clusters of 2 Zn atoms, by the substrate"], "slab": "The slab was cut from the bulk crystal, with 5 atomic layers and a bare, relaxed back. The lowest 2 are held. Its cell has 60 atoms.", "method": "Plane-wave PAW DFT, with a dipole correction, a 2×2 k-mesh shifted off Γ and 0.03 eV of Gaussian smearing, from which the energies are extrapolated to none. r²SCAN+rVV10 (cutoff 450 eV) chose the structures. PBEsol (420 eV) and rev-vdW-DF2 (420 eV) relaxed those again wherever they give a value, with no wider search. All are on r²SCAN+rVV10's lattice. HSE06+D3(BJ) (420 eV) gives single points on r²SCAN+rVV10's structures. In the DFT code each final energy had a search for lower electronic states with collinear spins, which doesn't try every magnetic order. There is no spin–orbit, zero-point or thermal term, and no vibrations were calculated. The free atom is in each method's lowest state, which needn't be the real atom's.", "search": "The learned potentials PET-MAD-S v1.6.0 and PET-OMat-S v1.0.0 (with D3) and a third one relaxed 350 random, grown and altered starts, and any that split or came within 4.3 Å of its periodic image was dropped. r²SCAN+rVV10 at 450 eV on a 1×1 k-mesh shifted off Γ began to relax 11 of their low structures, and went on with 8, of which 5 had the full settings. A potential also chose some of the relaxations' steps, but every structure here ends on DFT's own forces (at most 0.06 eV/Å, or 0.08 in the other relaxed methods).", "definitions": "A cluster is heaped if an atom sits on top of others, or stands over 1.2 Å above one and clearly further from the slab, so an upright one counts. Any other is called flat, and can be tilted, puckered or even three-dimensional. Either may be a saddle. One under which a bond of the slab has parted counts apart, as reacted. Reactions, alloying and defects weren't searched for. But for their difference, the energies are of the lower of flat and heaped, and a positive binding is a gain.", "known_errors": "This method missed our own marks against measurements. In r²SCAN+rVV10, dimers' binding on metals had a median error of 47% (0.09 eV; always guessing the measured median gives 34%), too strong in 6 of 14, with the right sign in 10 of 11 changes over 0.1 eV. Lone atoms' binding, nearly all on metals, had a median error of 26% (0.53 eV; always guessing the measured median gives 15%), too strong in 21 of 26, with the right sign in 48 of 62 changes over 0.1 eV. Whether the flat cluster of six is the lower gave the observed wetting in 50 of 59 pairs, and wrongly said 'wets' in 9 and 'does not wet' in 0, while guessing that metals alone are wetted gets 50. No nitride, silica or passivated face was among these. A search of twice the effort from another seed, on 25 random pairs of this sort, ended over 0.1 eV lower for 8 of 129 structures and as much higher for 1 (by at most 1.2 eV, or 11% of that one's binding against free atoms). It found 6 forms that the first hadn't, and missed 3. With a denser mesh (and a metal one layer thicker) or a wider sheet, the binding per atom of 12 clusters of four against free atoms moved by at most 0.09 eV (2%). Heaped less flat moved by at most 0.11 eV (10% of its mean size), but for one case whose new search missed the lowest heap, by 2.0 eV.", "energies_eV": {"heaped less flat, for the whole cluster (positive if flat is lower)": {"r²SCAN+rVV10": 0.4, "PBEsol": 0.39, "rev-vdW-DF2": 0.21, "HSE06+D3(BJ)": 0.36}, "binding per atom, against lone adatoms": {"r²SCAN+rVV10": -0.05, "PBEsol": -0.04, "rev-vdW-DF2": -0.05, "HSE06+D3(BJ)": -0.06}, "binding of the last atom, against a lone adatom": {"r²SCAN+rVV10": -0.11, "PBEsol": -0.08, "rev-vdW-DF2": -0.09, "HSE06+D3(BJ)": -0.11}, "energy per atom over the bulk metal": {"r²SCAN+rVV10": 0.72, "PBEsol": 0.66, "rev-vdW-DF2": 0.48}, "binding per atom, against free atoms": {"r²SCAN+rVV10": 0.97, "PBEsol": 0.93, "rev-vdW-DF2": 0.63, "HSE06+D3(BJ)": 0.93}}, "agreement_on_the_sign": {"heaped less flat, for the whole cluster (positive if flat is lower)": "all 4 methods agree", "binding per atom, against lone adatoms": "too close to tell, as a value is within 0.04 eV of zero"}, "structures_in_r²SCAN+rVV10": {"surface_cell_ang": [[11.98, 0.0], [0.0, 11.3]], "flat": {"shape": "a line", "raised_atoms": 0, "distances_between_neighbours_ang": [2.9], "each_atom's_nearest_in_the_slab_ang": ["Ga 2.53, As 2.69", "Ga 2.48, As 2.61"], "heights_over_the_clean_slab's_highest_atom_but_H_ang": [0.76, 0.84], "largest_move_of_a_slab_atom_but_H_ang": 0.56, "bader_charge_e": 0.41, "atoms'_Hirshfeld_moments_muB": [0.0, 0.0], "moment_of_the_cell_muB": 0.0, "highest_filled_and_lowest_empty_level_on_the_mesh_from_the_vacuum_eV": [-5.1, -3.65], "binding_within_the_cluster_lifted_off_and_frozen_eV": 0.08, "binding_of_that_frozen_cluster_to_the_slab_eV": 1.85, "distance_to_its_periodic_image_ang": 9.1, "atoms_from_its_middle_ang": ["Zn 1.44 -0.14 -0.04", "Zn -1.44 0.14 0.04"], "nearest_slab_atoms_ang": ["Ga -2.69 2.00 -1.02", "Ga 1.16 2.12 -1.16", "As -0.88 -2.22 -0.92", "As 3.07 -2.11 -0.85", "As 1.14 0.54 -3.08", "Ga -0.86 -0.90 -3.10", "As -2.82 0.54 -3.03"]}, "heaped": {"shape": "a line", "raised_atoms": 1, "distances_between_neighbours_ang": [2.52], "each_atom's_nearest_in_the_slab_ang": ["As 3.69", "Ga 2.47"], "heights_over_the_clean_slab's_highest_atom_but_H_ang": [3.03, 0.91], "largest_move_of_a_slab_atom_but_H_ang": 0.54, "bader_charge_e": 0.32, "atoms'_Hirshfeld_moments_muB": [0.0, 0.0], "moment_of_the_cell_muB": 0.0, "highest_filled_and_lowest_empty_level_on_the_mesh_from_the_vacuum_eV": [-5.04, -3.45], "binding_within_the_cluster_lifted_off_and_frozen_eV": -0.03, "binding_of_that_frozen_cluster_to_the_slab_eV": 1.56, "distance_to_its_periodic_image_ang": 10.1, "atoms_from_its_middle_ang": ["Zn 0.00 -0.69 1.06", "Zn 0.00 0.69 -1.06"], "nearest_slab_atoms_ang": ["Ga 0.00 2.85 -2.24", "As 1.93 -1.24 -2.04", "As -1.93 -1.24 -2.03", "As -0.01 1.45 -4.27"]}}, "states_in_HSE06+D3(BJ)": {"flat": {"moment_of_the_cell_muB": 0.0, "highest_filled_and_lowest_empty_level_on_the_mesh_from_the_vacuum_eV": [-5.17, -3.43]}, "heaped": {"moment_of_the_cell_muB": 0.0, "highest_filled_and_lowest_empty_level_on_the_mesh_from_the_vacuum_eV": [-5.08, -3.2]}, "clean slab": {"band_edges_from_the_vacuum_on_a_2x2_mesh_through_Gamma_eV": [-5.33, -4.0]}, "D3's_part_of_heaped_less_flat_which_can_jump_with_coordination_eV": 0.18}, "lone_adatom": {"binding_against_the_free_atom_eV": {"r²SCAN+rVV10": 1.02, "PBEsol": 0.97, "rev-vdW-DF2": 0.67, "HSE06+D3(BJ)": 0.98}, "in_r²SCAN+rVV10": {"each_atom's_nearest_in_the_slab_ang": ["Ga 2.45, As 2.58"], "heights_over_the_clean_slab's_highest_atom_but_H_ang": [0.76], "largest_move_of_a_slab_atom_but_H_ang": 0.52, "bader_charge_e": 0.26, "atoms'_Hirshfeld_moments_muB": [0.0], "moment_of_the_cell_muB": 0.0, "highest_filled_and_lowest_empty_level_on_the_mesh_from_the_vacuum_eV": [-5.26, -3.7]}}, "free_atom's_unpaired_electrons": {"r²SCAN+rVV10": 0.0, "PBEsol": 0.0, "rev-vdW-DF2": 0.0, "HSE06+D3(BJ)": 0.0}, "bulk_metal_cohesive_energy_eV": {"r²SCAN+rVV10": 1.69, "PBEsol": 1.58, "rev-vdW-DF2": 1.1}, "clean_slab_in_r²SCAN+rVV10": {"band_edges_from_the_vacuum_on_a_2x2_mesh_through_Gamma_eV": [-5.17, -4.16]}, "run_times": ["relaxations with a learned potential, and not DFT, 5 runs (61 to 62 atoms): 1 to 15 s each on one shared H100.", "search for a cluster's structures on the learned potential PET-MAD-S v1.6.0, 2 runs (61 to 62 atoms): 110 to 289 s each on 8 vCPUs (AMD EPYC).", "search for a cluster's structures on the learned potential PET-OMat-S v1.0.0, 2 runs (61 to 62 atoms): 92 to 170 s each on 8 vCPUs (AMD EPYC).", "r²SCAN+rVV10 points of a first look at a cluster, in the DFT code, 5 runs (61 to 62 atoms): 10 to 14 s each on one H100.", "r²SCAN+rVV10 points of a first look at a cluster (first steps chosen on PET-MAD-S v1.6.0, corrected to them), in the DFT code, 4 runs (61 to 62 atoms): 16 to 35 s each on one H100.", "r²SCAN+rVV10 points of a first look at a cluster (first steps chosen on PET-OMat-S v1.0.0, corrected to them), in the DFT code, 8 runs (61 to 62 atoms): 15 to 31 s each on one H100.", "r²SCAN+rVV10 points that relax a cluster (first steps chosen on PET-OMat-S v1.0.0, corrected to them), in the DFT code, 2 runs (62 atoms): 18 to 21 s each on one H100.", "r²SCAN+rVV10 points that relax a cluster, in the DFT code, 4 runs (61 to 62 atoms): 9 to 18 s each on one H100.", "r²SCAN+rVV10 points that relax a cluster (first steps chosen on PET-MAD-S v1.6.0, corrected to them), in the DFT code (62 atoms): 22 s on one H100.", "r²SCAN+rVV10 points that relax a cluster, with the search for lower states, in the DFT code, 3 runs (61 to 62 atoms): 17 to 24 s each on one H100.", "r²SCAN+rVV10 points that relax a cluster, with the search for lower states (first steps chosen on PET-OMat-S v1.0.0, corrected to them), in the DFT code, 3 runs (62 atoms): 21 to 25 s each on one H100.", "PBEsol points that relax a cluster, with the search for lower states (first steps chosen on PET-OMat-S v1.0.0, corrected to them), in the DFT code, 2 runs (62 atoms): 18 to 30 s each on one H100.", "rev-vdW-DF2 points that relax a cluster, with the search for lower states (first steps chosen on PET-OMat-S v1.0.0, corrected to them), in the DFT code, 2 runs (62 atoms): 21 to 31 s each on one H100.", "HSE06+D3(BJ) single point of a cluster on its slab, with the search for lower states, in the DFT code, 3 runs (61 to 62 atoms): 37 to 49 s each on one H100.", "r²SCAN+rVV10 single points of a cluster lifted off its slab, with the search for lower states, in the DFT code, 2 runs (2 atoms): 9 to 12 s each on one H100.", "r²SCAN+rVV10 relaxation of a clean slab (60 atoms): 111 s on 16 vCPUs (AMD EPYC).", "test of whether clusters break a slab's bonds, on the learned potential PET-MAD-S v1.6.0 (64 atoms): 113 s on 4 vCPUs (Intel Xeon).", "test of whether clusters break a slab's bonds, on the learned potential PET-OMat-S v1.0.0 (64 atoms): 68 s on 4 vCPUs (Intel Xeon).", "drawing of a cluster's random starts, 14 runs (61 to 66 atoms): 3 to 5 s each on 4 vCPUs (AMD EPYC).", "r²SCAN+rVV10 points that relax a cluster, with the search for lower states (first steps chosen on PET-MAD-S v1.6.0, corrected to them), in the DFT code (61 atoms): 23 s on one H100.", "PBEsol relaxation of a clean slab, 2 runs (60 atoms): 14 to 120 s each on 16 vCPUs (AMD EPYC).", "PBEsol points that relax a cluster, with the search for lower states (first steps chosen on PET-MAD-S v1.6.0, corrected to them), in the DFT code (61 atoms): 23 s on one H100.", "rev-vdW-DF2 relaxation of a clean slab, 2 runs (60 atoms): 21 to 249 s each on 16 vCPUs (AMD EPYC, Intel Xeon).", "rev-vdW-DF2 points that relax a cluster, with the search for lower states (first steps chosen on PET-MAD-S v1.6.0, corrected to them), in the DFT code (61 atoms): 28 s on one H100.", "r²SCAN+rVV10 single point of a clean slab, with the search for lower states, in the DFT code (60 atoms): 86 s on 16 vCPUs (AMD EPYC).", "r²SCAN+rVV10 states of a free atom in the DFT code (1 atoms): 23 s on 8 vCPUs (AMD EPYC).", "r²SCAN+rVV10 relaxation of a bulk metal in the DFT code (2 atoms): 10 s on 8 vCPUs (AMD EPYC).", "r²SCAN+rVV10 single point of a clean slab, for its band edges, in the DFT code (60 atoms): 9 s on one H200.", "PBEsol single point of a clean slab, with the search for lower states, in the DFT code (60 atoms): 54 s on 16 vCPUs (AMD EPYC).", "PBEsol states of a free atom in the DFT code (1 atoms): 11 s on 8 vCPUs (AMD EPYC).", "PBEsol relaxation of a bulk metal in the DFT code (2 atoms): 8 s on 8 vCPUs (AMD EPYC).", "rev-vdW-DF2 single point of a clean slab, with the search for lower states, in the DFT code (60 atoms): 70 s on 16 vCPUs (AMD EPYC).", "rev-vdW-DF2 states of a free atom in the DFT code (1 atoms): 14 s on 8 vCPUs (AMD EPYC).", "rev-vdW-DF2 relaxation of a bulk metal in the DFT code (2 atoms): 12 s on 8 vCPUs (AMD EPYC).", "HSE06+D3(BJ) single point of a clean slab, with the search for lower states, in the DFT code (60 atoms): 43 s on one H200.", "HSE06+D3(BJ) states of a free atom in the DFT code (1 atoms): 31 s on 8 vCPUs (AMD EPYC 9755).", "HSE06+D3(BJ) single point of a clean slab, for its band edges, in the DFT code (60 atoms): 15 s on one H200."]}